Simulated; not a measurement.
{"formula": "KYAs2O7", "space_group": "C2", "property": "band gap", "method": {"name": "HSE06, without phonons or spin–orbit coupling, but for the values that name the coupling", "program": "dft", "known_error": "In our tests on crystals other than halides to which it gave 4 to 6 eV, HSE06 missed 14 measured band gaps by 0.4 eV on average, nearly always too narrow, and 28 edges of absorption by as much, either way."}, "notes": ["HSE06's band edges were sought on its k-mesh, at points where the ground state's bands lie at or near their edges, and where its own levels pointed to a narrower gap. So a place that symmetry doesn't fix is usually taken from those bands, and is only rough.", "Coordinates of k are in the reciprocal axes of the conventional cell."], "values": {"band_gap_eV": 5.85, "gap_type": "indirect, but nearly direct", "valence_top_at": "near k = (0.16, 0, 0.34)", "conduction_bottom_at": "Γ", "least_direct_gap_eV": 5.87, "least_direct_gap_at": "Γ", "band_gap_with_spin_orbit_eV": 5.85}, "structure": {"cell": {"a": 7.382, "b": 9.306, "c": 4.975, "beta": 99.85}, "sites": [["K", "2a", 0, 0, 0], ["Y", "2a", 0, 0.6053, 0], ["As", "4c", 0.2063, 0.2787, 0.4247], ["O", "2b", 0, 0.2026, 0.5], ["O", "4c", 0.1477, 0.7836, 0.2818], ["O", "4c", 0.159, 0.4367, 0.2697], ["O", "4c", 0.2298, 0.6548, 0.7823]], "relaxed_in": "r²SCAN", "starting_structure": "a guess, made by putting other elements into a known structure and scaling its cell"}, "ground_state": {"method": "r²SCAN", "program": "dft", "energy_above_hull_meV_per_atom": 34, "band_gap_eV": 4.62, "magnetic_order": "none"}, "notes_on_the_results": {"notes": ["Spin–orbit coupling doesn't change the gap in r²SCAN on this structure, and so is taken not to change HSE06's."]}, "run_times": {"this_property": ["HSE06 single point with band energies (11 atoms, 36 k-points, bands at 7 k-points): 15 s on 16 vCPUs (Intel Xeon).", "r²SCAN+SOC single point with band energies (11 atoms, 60 k-points, with a search for the band edges over many further k-points): 27 s on 16 vCPUs (Intel Xeon).", "Together these used 11 vCPU-minutes.", "Of these, the runs added for a study of the band edges with spin–orbit coupling (methods run: r²SCAN+SOC) used 7.2 vCPU-minutes.", "A calculation may also rest on runs that weren't added for it."]}}